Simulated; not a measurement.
{"formula": "Ni4GaSi", "space_group": "Pmc2_1", "property": "orbital make-up of the electronic states", "method": {"name": "r²SCAN, with Löwdin's projections of the states", "program": "our DFT code", "known_error": "In our tests on 61 crystals, our DFT code and VASP agreed within 0.05 eV on a centre and 1 point on a share nine times in ten, but another choice of orbitals often changes a share by 10 to 60% of itself, and typically moves a centre by 0.1 eV, or by 0.3 for an early metal's d and 0.7 for a metal's p."}, "notes": ["Our DFT code projects the states on free atoms' orbitals, made orthogonal by Löwdin's method, and our own script averages over energy, so counts and shares are approximate.", "A shell's centre is the mean energy of the middle 80% of its filled states, over all its element's atoms, and its marks are the means around their 10% and 90% points. Its count includes its share of the bonds, so a formally empty shell has one too.", "Energies are from the Fermi level, and states are counted down to −12 eV, or −17 for Ga 4s, Ga 4p and Si 3p. A shell may have gaps between its marks, so its centre is a mean and needn't be a level. Weight in a distant band can pull a mark far out, and the centre too.", "Densities of states are of both spins, and are converged to about 5%, except beside narrow peaks and in dips. Those at the Fermi level are averaged over about 0.1 eV, so beside a steep edge they take in its tail.", "The rest of the states lies in shells that aren't named, such as most elements' outer s, or in no orbital, as between the atoms. Most metals' empty p shells aren't projected on, so their neighbours' counts and shares take in part of that weight."], "values": {"filled_shells": {"Ni 3d": {"electrons_per_atom": 8.9, "centre_eV": -2.12, "lower_mark_eV": -4.1, "upper_mark_eV": -0.8}, "Ga 4s": {"electrons_per_atom": 1.2, "centre_eV": -7.67, "lower_mark_eV": -10.1, "upper_mark_eV": -3.7}, "Ga 4p": {"electrons_per_atom": 2.6, "centre_eV": -4.29, "lower_mark_eV": -8.4, "upper_mark_eV": -1.5}, "Si 3p": {"electrons_per_atom": 3.0, "centre_eV": -4.87, "lower_mark_eV": -7.8, "upper_mark_eV": -1.9}}, "states_at_the_fermi_level_per_eV_per_atom": 0.34, "mean_states_per_eV_per_atom_in_ranges_from_the_fermi_level": {"−1.5 to 0 eV": 1.41, "−0.3 to 0 eV": 0.6, "0 to 0.3 eV": 0.26, "0 to 1.5 eV": 0.32}, "shares_at_the_fermi_level_percent": {"Ni 3d": 75, "Si 3p": 9, "Ga 4p": 9, "Ga 4s": 1, "the rest": 7}, "states_at_the_fermi_level_per_eV_per_atom_of_its_element": {"Ni 3d": 0.38, "Ga 4s": 0.02, "Ga 4p": 0.18, "Si 3p": 0.19}}, "structure": {"cell": {"a": 3.726, "b": 7.174, "c": 4.945}, "sites": [["Ni", "2a", 0, 0.0361, 0], ["Ni", "2a", 0, 0.3029, 0.3729], ["Ni", "2b", 0.5, 0.1754, 0.7039], ["Ni", "2b", 0.5, 0.4655, 0.1107], ["Ga", "2a", 0, 0.3617, 0.8474], ["Si", "2b", 0.5, 0.1435, 0.24]], "relaxed_in": "r²SCAN", "starting_structure": "a guess, made by putting other elements into another crystal's structure, and relaxing or resizing it with learned potentials"}, "ground_state": {"method": "r²SCAN", "program": "our DFT code", "energy_above_hull_meV_per_atom": 0, "magnetic_order": "none"}, "notes_on_the_results": {"notes": ["Within 1.5 eV of the Fermi level the density of states, per eV and atom and averaged over about 0.1 eV, is highest (2.45) at the lower end of that range. Within 1.5 eV of the Fermi level it is lowest (0.25) at +1.30 eV."]}, "run_times": {"this_property": ["Our DFT code, r²SCAN single point with density of states (12 atoms, 350 k-points, 2,106-point k-mesh for the density of states): 56 s on 16 vCPUs (AMD EPYC)."]}}